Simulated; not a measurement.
{"property": "nucleation of a metal on a surface: a small cluster, flat against heaped", "metal": "Ti", "atoms": 4, "substrate": "Cu(111)", "series": ["Ti clusters on Cu(111), by the number of atoms", "Clusters of 4 atoms on Cu(111), by the metal", "Clusters of 4 Ti atoms, by the substrate"], "slab": "The slab was cut from the bulk crystal, and its lowest 32 atoms are held. Its cell has 64 atoms.", "method": "Plane-wave PAW DFT, with a dipole correction, a 3×3 k-mesh and 0.15 eV of Gaussian smearing, from which the energies are extrapolated to none. r²SCAN+rVV10 (cutoff 450 eV) chose the structures. RPBE (420 eV) and PBEsol (420 eV) relaxed those again wherever they give a value, with no wider search. Each of these has its own lattice constant. In the DFT code each final energy had a search for lower electronic states with collinear spins, which doesn't try every magnetic order. There is no spin–orbit, zero-point or thermal term, and no vibrations were calculated. The free atom is in each method's lowest state, which needn't be the real atom's.", "search": "The learned potentials PET-MAD-S v1.6.0 and PET-OMat-S v1.0.0 (with D3) relaxed 200 random, grown and altered starts, and any that split or came within 4.3 Å of its periodic image was dropped. r²SCAN+rVV10 at 450 eV on a 2×2 k-mesh shifted off Γ began to relax 12 of their low structures, and went on with 8, of which 4 had the full settings. A potential also chose some of the relaxations' steps, but every structure here ends on DFT's own forces (at most 0.06 eV/Å, or 0.08 in the other relaxed methods).", "definitions": "A cluster is heaped if an atom sits on top of others, or stands over 1.2 Å above one and clearly further from the slab, so an upright one counts. Any other is called flat, and can be tilted, puckered or even three-dimensional. Either may be a saddle. One under which a bond of the slab has parted counts apart, as reacted. Reactions, alloying and defects weren't searched for. But for their difference, the energies are of the lower of flat and heaped, and a positive binding is a gain.", "known_errors": "This method missed our own marks against measurements. In r²SCAN+rVV10, dimers' binding on metals had a median error of 47% (0.09 eV; always guessing the measured median gives 34%), too strong in 6 of 14, with the right sign in 10 of 11 changes over 0.1 eV. Lone atoms' binding, nearly all on metals, had a median error of 26% (0.53 eV; always guessing the measured median gives 15%), too strong in 21 of 26, with the right sign in 48 of 62 changes over 0.1 eV. Whether the flat cluster of six is the lower gave the observed wetting in 50 of 59 pairs, and wrongly said 'wets' in 9 and 'does not wet' in 0, while guessing that metals alone are wetted gets 50. No nitride, silica or passivated face was among these. A search of twice the effort from another seed, on 25 random pairs of this sort, ended over 0.1 eV lower for 8 of 129 structures and as much higher for 1 (by at most 1.2 eV, or 11% of that one's binding against free atoms). It found 6 forms that the first hadn't, and missed 3. With a denser mesh (and a metal one layer thicker) or a wider sheet, the binding per atom of 12 clusters of four against free atoms moved by at most 0.09 eV (2%). Heaped less flat moved by at most 0.11 eV (10% of its mean size), but for one case whose new search missed the lowest heap, by 2.0 eV.", "energies_eV": {"heaped less flat, for the whole cluster (positive if flat is lower)": {"r²SCAN+rVV10": 0.9, "RPBE": 0.48, "PBEsol": 0.86}, "binding per atom, against lone adatoms": {"r²SCAN+rVV10": 0.47, "RPBE": 0.75, "PBEsol": 0.89}, "binding of the last atom, against a lone adatom": {"r²SCAN+rVV10": 0.57, "RPBE": 0.91, "PBEsol": 1.15}, "energy per atom over the bulk metal": {"r²SCAN+rVV10": 1.0, "RPBE": 1.11, "PBEsol": 1.09}, "binding per atom, against free atoms": {"r²SCAN+rVV10": 3.87, "RPBE": 3.7, "PBEsol": 4.73}, "binding against two clusters, of 2 and 2 atoms": {"r²SCAN+rVV10": 1.33, "RPBE": 1.53, "PBEsol": 1.59}}, "agreement_on_the_sign": {"heaped less flat, for the whole cluster (positive if flat is lower)": "all 3 methods agree", "binding per atom, against lone adatoms": "all 3 methods agree"}, "structures_in_r²SCAN+rVV10": {"surface_cell_ang": [[10.07, 0.0], [5.04, 8.72]], "flat": {"shape": "planar", "raised_atoms": 0, "distances_between_neighbours_ang": [2.55, 2.58, 2.64, 2.68, 2.74], "each_atom's_nearest_in_the_slab_ang": ["Cu 2.57, Cu 2.58, Cu 2.63", "Cu 2.57, Cu 2.58, Cu 2.64", "Cu 2.52, Cu 2.55, Cu 2.65", "Cu 2.56, Cu 2.57, Cu 2.58"], "heights_over_the_clean_slab's_highest_atom_but_H_ang": [2.12, 2.12, 2.1, 2.08], "largest_move_of_a_slab_atom_but_H_ang": 0.09, "bader_charge_e": 2.34, "atoms'_Hirshfeld_moments_muB": [0.7, -0.1, -1.7, 1.8], "moment_of_the_cell_muB": 0.6, "work_function_eV": 3.32, "binding_within_the_cluster_lifted_off_and_frozen_eV": 5.96, "binding_of_that_frozen_cluster_to_the_slab_eV": 9.53, "distance_to_its_periodic_image_ang": 6.5, "atoms_from_its_middle_ang": ["Ti 0.76 1.09 0.01", "Ti -0.73 -1.09 0.02", "Ti -1.98 1.17 -0.01", "Ti 1.95 -1.17 -0.02"], "nearest_slab_atoms_ang": ["Cu -1.87 2.54 -2.13", "Cu -3.16 0.27 -2.08", "Cu 0.62 -1.89 -2.10", "Cu 1.94 0.32 -2.13", "Cu -0.60 0.34 -2.11", "Cu 3.19 -1.89 -2.16", "Cu -1.92 -1.88 -2.13", "Cu 0.63 2.55 -2.11", "Cu -4.37 2.47 -2.04"]}, "heaped": {"shape": "three-dimensional", "raised_atoms": 1, "distances_between_neighbours_ang": [2.54, 2.54, 2.54, 2.64, 2.64, 2.65], "each_atom's_nearest_in_the_slab_ang": ["Cu 2.47, Cu 2.60", "Cu 2.47, Cu 2.60", "Cu 2.47, Cu 2.59", "Cu 4.13"], "heights_over_the_clean_slab's_highest_atom_but_H_ang": [2.08, 2.09, 2.08, 4.11], "largest_move_of_a_slab_atom_but_H_ang": 0.16, "bader_charge_e": 1.98, "atoms'_Hirshfeld_moments_muB": [0.8, 0.9, 0.8, 0.8], "moment_of_the_cell_muB": 3.7, "work_function_eV": 3.25, "binding_within_the_cluster_lifted_off_and_frozen_eV": 6.75, "binding_of_that_frozen_cluster_to_the_slab_eV": 7.84, "distance_to_its_periodic_image_ang": 7.9, "atoms_from_its_middle_ang": ["Ti -0.76 -1.33 -0.51", "Ti 1.52 0.01 -0.51", "Ti -0.76 1.32 -0.51", "Ti -0.01 -0.01 1.52"], "nearest_slab_atoms_ang": ["Cu -1.31 -2.25 -2.73", "Cu 2.60 0.01 -2.73", "Cu -1.31 2.26 -2.73", "Cu -0.01 0.00 -2.61", "Cu 1.23 -2.14 -2.45", "Cu 1.23 2.15 -2.45", "Cu -2.49 0.01 -2.44"]}}, "lone_adatom": {"binding_against_the_free_atom_eV": {"r²SCAN+rVV10": 3.4, "RPBE": 2.95, "PBEsol": 3.84}, "in_r²SCAN+rVV10": {"each_atom's_nearest_in_the_slab_ang": ["Cu 2.43, Cu 2.43, Cu 2.63"], "heights_over_the_clean_slab's_highest_atom_but_H_ang": [1.92], "largest_move_of_a_slab_atom_but_H_ang": 0.11, "bader_charge_e": 0.97, "atoms'_Hirshfeld_moments_muB": [1.9], "moment_of_the_cell_muB": 2.2, "work_function_eV": 3.72}}, "free_atom's_unpaired_electrons": {"r²SCAN+rVV10": 4.0, "RPBE": 3.7, "PBEsol": 4.0}, "bulk_metal_cohesive_energy_eV": {"r²SCAN+rVV10": 4.87, "RPBE": 4.81, "PBEsol": 5.82}, "clean_slab_in_r²SCAN+rVV10": {"work_function_eV": 4.93}, "other_runs": "Those of the lone adatom, the clean slab and the other references are in this pair's record of two atoms, and each smaller cluster's in its own.", "run_times": ["search for a cluster's structures on the learned potential PET-MAD-S v1.6.0 (68 atoms): 321 s on 8 vCPUs (Intel Xeon).", "search for a cluster's structures on the learned potential PET-OMat-S v1.0.0 (68 atoms): 232 s on 8 vCPUs (AMD EPYC).", "r²SCAN+rVV10 points of a first look at a cluster (first steps chosen on PET-MAD-S v1.6.0, corrected to them), in the DFT code, 5 runs (68 atoms): 261 to 874 s each on 8 vCPUs (AMD EPYC, Intel Xeon).", "r²SCAN+rVV10 points of a first look at a cluster (first steps chosen on PET-OMat-S v1.0.0, corrected to them), in the DFT code, 7 runs (68 atoms): 335 to 1,317 s each on 8 vCPUs (AMD EPYC, Intel Xeon).", "r²SCAN+rVV10 points that relax a cluster (first steps chosen on PET-OMat-S v1.0.0, corrected to them), in the DFT code, 6 runs (68 atoms): 327 to 1,207 s each on 8 vCPUs (AMD EPYC, Intel Xeon).", "r²SCAN+rVV10 points that relax a cluster, with the search for lower states (first steps chosen on PET-OMat-S v1.0.0, corrected to them), in the DFT code, 4 runs (68 atoms): 944 to 7,643 s each on 16 vCPUs (AMD EPYC, AMD EPYC 9755, Intel Xeon).", "RPBE points that relax a cluster, with the search for lower states (first steps chosen on PET-OMat-S v1.0.0, corrected to them), in the DFT code, 2 runs (68 atoms): 673 to 824 s each on 16 vCPUs (AMD EPYC, Intel Xeon).", "PBEsol points that relax a cluster, with the search for lower states (first steps chosen on PET-OMat-S v1.0.0, corrected to them), in the DFT code, 2 runs (68 atoms): 669 to 790 s each on 16 vCPUs (AMD EPYC 9755, Intel Xeon).", "r²SCAN+rVV10 single points of a cluster lifted off its slab, with the search for lower states, in the DFT code, 2 runs (4 atoms): 617 to 633 s each on 8 vCPUs (AMD EPYC 9755)."]}